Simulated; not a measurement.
{"series": "Wet etching by HF₂⁻, with 2 further water molecules: Si(OSiH₃)–OSiH₃, with OH or F on the centre", "what_changes": "the number of F groups on the centre", "about": "These values are gathered from the members' own records, and the series may have further members that aren't given here. A pair of members is compared in the methods that have both. The methods disagree on it if two put it in opposite orders, each by more than any stated margin, and it's otherwise too close to tell if one is within that margin. Signs are counted likewise. A percentage is null where the mean size is within the margin. Agreement between methods doesn't show that they're right.", "quantities": [{"quantity": "the free-energy barrier at 25 °C, in kJ/mol, as the largest rise from the separate reactants, their complex or an intermediate", "methods_and_checks": ["Each cluster is a free molecule, whose name gives the bond that breaks after a dash, or as atoms 1 and 2 of its SMILES, and one step's rate isn't a film's etch rate. The functionals' values are def2-TZVPD single points by PySCF 2.15.1, in SMD water unless another continuum is named, on B3LYP-D4's structures, which a learned potential proposed, and with B3LYP-D4's vibrations. Any CCSD(T) is Psi4 1.11's DLPNO, with MP2's correction to the basis limit and ωB97M-V's solvation. The separate reactants are the cluster alone, and the etchant with its waters, each at 1 mol/L but for water, which is pure. Every method's barrier is along the path whose top is the lowest found by ωB97M-V, though it may start from a minimum beside that path, and every method's highest free energy is on that same path, which needn't be the lowest by the other methods. These calculations missed their check against measurements. ωB97M-V's barriers are 13 kJ/mol (17%) off on average for molecules in water, and order 49 of 53 clearly different pairs rightly, but its differences are about as far off as the measured ones are large. Against films' etch rates it's 27 kJ/mol (30%) off for Si, Ge and their compounds, and 44 (54%) too low for metals' oxides. It orders only 24 of 35 clear pairs of films rightly, and wrongly makes nitride faster than silica in dilute HF, and Ge slower than Si in H₂O₂."], "members": [{"member": "Si(OSiH₃)(OH)₂–OSiH₃", "note": "Associative.", "ωB97M-V": 52.7, "PBE0-D3(BJ)": 60.8, "r²SCAN-D4": 51.7, "LC-ωPBE-D3(BJ)": 62.3, "CCSD(T)": 58.5, "ωB97M-V in C-PCM": 52.1}, {"member": "Si(OSiH₃)F₂–OSiH₃", "note": "Associative.", "ωB97M-V": 35.0, "PBE0-D3(BJ)": 49.0, "r²SCAN-D4": 27.7, "LC-ωPBE-D3(BJ)": 47.6, "CCSD(T)": 52.7, "ωB97M-V in C-PCM": 41.8}], "agreement": {"margin": 4.0, "all methods": {"on_each_member's_sign": {"agree": 2, "disagree": 0}, "on_each_pair's_order": {"agree": 1, "disagree": 0}}, "PBE0-D3(BJ) against ωB97M-V": {"on_each_member's_sign": {"agree": 2, "disagree": 0}, "on_each_pair's_order": {"agree": 1, "disagree": 0}, "mean_difference": 11.0, "mean_absolute_difference_as_percent_of_the_mean_size": 25.2, "mean_absolute_difference_in_changes_between_members_as_percent_of_their_mean_size": 33.3}, "r²SCAN-D4 against ωB97M-V": {"on_each_member's_sign": {"agree": 2, "disagree": 0}, "on_each_pair's_order": {"agree": 1, "disagree": 0}, "mean_difference": -4.15, "mean_absolute_difference_as_percent_of_the_mean_size": 9.5, "mean_absolute_difference_in_changes_between_members_as_percent_of_their_mean_size": 35.6}, "LC-ωPBE-D3(BJ) against ωB97M-V": {"on_each_member's_sign": {"agree": 2, "disagree": 0}, "on_each_pair's_order": {"agree": 1, "disagree": 0}, "mean_difference": 11.1, "mean_absolute_difference_as_percent_of_the_mean_size": 25.3, "mean_absolute_difference_in_changes_between_members_as_percent_of_their_mean_size": 16.9}, "CCSD(T) against ωB97M-V": {"on_each_member's_sign": {"agree": 2, "disagree": 0}, "on_each_pair's_order": {"agree": 1, "disagree": 0}, "mean_difference": 11.8, "mean_absolute_difference_as_percent_of_the_mean_size": 26.8, "mean_absolute_difference_in_changes_between_members_as_percent_of_their_mean_size": 67.2}, "ωB97M-V in C-PCM against ωB97M-V": {"on_each_member's_sign": {"agree": 2, "disagree": 0}, "on_each_pair's_order": {"agree": 1, "disagree": 0}, "mean_difference": 3.1, "mean_absolute_difference_as_percent_of_the_mean_size": 8.4, "mean_absolute_difference_in_changes_between_members_as_percent_of_their_mean_size": 41.8}}}, {"quantity": "the path's highest free energy above the separate reactants at 25 °C, in kJ/mol", "methods_and_checks": ["Each cluster is a free molecule, whose name gives the bond that breaks after a dash, or as atoms 1 and 2 of its SMILES, and one step's rate isn't a film's etch rate. The functionals' values are def2-TZVPD single points by PySCF 2.15.1, in SMD water unless another continuum is named, on B3LYP-D4's structures, which a learned potential proposed, and with B3LYP-D4's vibrations. Any CCSD(T) is Psi4 1.11's DLPNO, with MP2's correction to the basis limit and ωB97M-V's solvation. The separate reactants are the cluster alone, and the etchant with its waters, each at 1 mol/L but for water, which is pure. Every method's barrier is along the path whose top is the lowest found by ωB97M-V, though it may start from a minimum beside that path, and every method's highest free energy is on that same path, which needn't be the lowest by the other methods. These calculations missed their check against measurements. ωB97M-V's barriers are 13 kJ/mol (17%) off on average for molecules in water, and order 49 of 53 clearly different pairs rightly, but its differences are about as far off as the measured ones are large. Against films' etch rates it's 27 kJ/mol (30%) off for Si, Ge and their compounds, and 44 (54%) too low for metals' oxides. It orders only 24 of 35 clear pairs of films rightly, and wrongly makes nitride faster than silica in dilute HF, and Ge slower than Si in H₂O₂."], "members": [{"member": "Si(OSiH₃)(OH)₂–OSiH₃", "ωB97M-V": 52.7, "PBE0-D3(BJ)": 60.8, "r²SCAN-D4": 51.7, "LC-ωPBE-D3(BJ)": 62.3, "CCSD(T)": 58.5, "ωB97M-V in C-PCM": 52.1}, {"member": "Si(OSiH₃)F₂–OSiH₃", "ωB97M-V": 35.0, "PBE0-D3(BJ)": 49.0, "r²SCAN-D4": 27.7, "LC-ωPBE-D3(BJ)": 47.6, "CCSD(T)": 52.7, "ωB97M-V in C-PCM": 41.8}], "agreement": {"margin": 4.0, "all methods": {"on_each_member's_sign": {"agree": 2, "disagree": 0}, "on_each_pair's_order": {"agree": 1, "disagree": 0}}, "PBE0-D3(BJ) against ωB97M-V": {"on_each_member's_sign": {"agree": 2, "disagree": 0}, "on_each_pair's_order": {"agree": 1, "disagree": 0}, "mean_difference": 11.0, "mean_absolute_difference_as_percent_of_the_mean_size": 25.2, "mean_absolute_difference_in_changes_between_members_as_percent_of_their_mean_size": 33.3}, "r²SCAN-D4 against ωB97M-V": {"on_each_member's_sign": {"agree": 2, "disagree": 0}, "on_each_pair's_order": {"agree": 1, "disagree": 0}, "mean_difference": -4.15, "mean_absolute_difference_as_percent_of_the_mean_size": 9.5, "mean_absolute_difference_in_changes_between_members_as_percent_of_their_mean_size": 35.6}, "LC-ωPBE-D3(BJ) against ωB97M-V": {"on_each_member's_sign": {"agree": 2, "disagree": 0}, "on_each_pair's_order": {"agree": 1, "disagree": 0}, "mean_difference": 11.1, "mean_absolute_difference_as_percent_of_the_mean_size": 25.3, "mean_absolute_difference_in_changes_between_members_as_percent_of_their_mean_size": 16.9}, "CCSD(T) against ωB97M-V": {"on_each_member's_sign": {"agree": 2, "disagree": 0}, "on_each_pair's_order": {"agree": 1, "disagree": 0}, "mean_difference": 11.8, "mean_absolute_difference_as_percent_of_the_mean_size": 26.8, "mean_absolute_difference_in_changes_between_members_as_percent_of_their_mean_size": 67.2}, "ωB97M-V in C-PCM against ωB97M-V": {"on_each_member's_sign": {"agree": 2, "disagree": 0}, "on_each_pair's_order": {"agree": 1, "disagree": 0}, "mean_difference": 3.1, "mean_absolute_difference_as_percent_of_the_mean_size": 8.4, "mean_absolute_difference_in_changes_between_members_as_percent_of_their_mean_size": 41.8}}}]}